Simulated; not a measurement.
{"formula": "Ba3Y2OsO9", "space_group": "P-3m1", "property": "orbital make-up of the electronic states", "method": {"name": "r²SCAN, with Löwdin's projections of the states", "program": "our DFT code", "known_error": "In our tests on 61 crystals, our DFT code and VASP agreed within 0.05 eV on a centre and 1 point on a share nine times in ten, but another choice of orbitals often changes a share by 10 to 60% of itself, and typically moves a centre by 0.1 eV, or by 0.3 for an early metal's d and 0.7 for a metal's p."}, "notes": ["Our DFT code projects the states on free atoms' orbitals, made orthogonal by Löwdin's method, and our own script averages over energy, so counts and shares are approximate.", "A shell's centre is the mean energy of the middle 80% of its filled states, over all its element's atoms, and its marks are the means around their 10% and 90% points. Its count includes its share of the bonds, so a formally empty shell has one too.", "What a shell has below the lowest energy that is counted, as in the 2s bands of N, O and F, is left out, so its count can be short.", "Energies are from the Fermi level, and states are counted down to −12 eV, or −17 for Ba 5p. A shell may have gaps between its marks, so its centre is a mean and needn't be a level. Weight in a distant band can pull a mark far out, and the centre too.", "Densities of states are of both spins, and are converged to about 5%, except beside narrow peaks and in dips. Those at the Fermi level are averaged over about 0.1 eV, so beside a steep edge they take in its tail.", "The rest of the states lies in shells that aren't named, such as most elements' outer s, or in no orbital, as between the atoms. Most metals' empty p shells aren't projected on, so their neighbours' counts and shares take in part of that weight.", "The empty d shell of Ba is projected on for the shares, and not for the counts.", "The d shells of Ba and Y are wide enough to take in part of the neighbours' states, so their weight in the filled states and at the Fermi level can be too high.", "These states are calculated without spin–orbit coupling, which would split Ba 5p and Os 5d.", "The remaining notes are on the crystal's structure and ground state.", "Without a U, r²SCAN can turn an insulating oxide or halide with moments into a metal.", "The magnetic orders were compared without spin–orbit coupling, which is strong on Os, and can change which is lowest.", "r²SCAN can give a metal moments that are too large, or that the real one lacks, and can choose the wrong order."], "caution": "The crystal's structure or ground state is in some doubt; see the notes after the results.", "structure": {"cell": {"a": 6.025, "c": 7.345}, "sites": [["Ba", "1a", 0, 0, 0], ["Ba", "2d", "1/3", "2/3", 0.3153], ["Y", "2d", "1/3", "2/3", 0.8276], ["Os", "1b", 0, 0, 0.5], ["O", "3e", 0.5, 0, 0], ["O", "6i", 0.1516, 0.8484, 0.6489]], "relaxed_in": "r²SCAN", "starting_structure": "a guess, made by putting other elements into another crystal's structure, and relaxing or resizing it with learned potentials"}, "values": {"filled_shells": {"Ba 5p": {"electrons_per_atom": 5.9, "centre_eV": -12.11, "lower_mark_eV": -12.3, "upper_mark_eV": -11.7}, "Y 4d": {"electrons_per_atom": 1.3, "centre_eV": -3.0, "lower_mark_eV": -5.4, "upper_mark_eV": -1.8}, "Os 5d": {"electrons_per_atom": 5.0, "centre_eV": -5.35, "lower_mark_eV": -6.6, "upper_mark_eV": -0.2}, "O 2p": {"electrons_per_atom": 5.0, "centre_eV": -2.87, "lower_mark_eV": -5.7, "upper_mark_eV": -1.5}}, "states_at_the_fermi_level_per_eV_per_atom": 0.38, "mean_states_per_eV_per_atom_in_ranges_from_the_fermi_level": {"−1.5 to 0 eV": 0.26, "−0.3 to 0 eV": 0.33, "0 to 0.3 eV": 0.22, "0 to 1.5 eV": 0.18}, "shares_at_the_fermi_level_percent": {"O 2p": 47, "Os 5d": 45, "Ba 5d": 4, "Y 4d": 1, "the rest": 3}, "states_at_the_fermi_level_per_eV_per_atom_of_its_element": {"Ba 5d": 0.076, "Y 4d": 0.035, "Os 5d": 2.58, "O 2p": 0.3}}, "ground_state": {"method": "r²SCAN", "program": "our DFT code", "energy_above_hull_meV_per_atom": 6, "magnetic_order": "ferromagnetic", "kind_of_order_is_decided_in_this_method": false}, "notes_on_the_results": {"notes": ["Within 1.5 eV of the Fermi level the density of states, per eV and atom and averaged over about 0.1 eV, is highest (0.71) at −1.25 eV. Unaveraged, it is under 0.002, as in a gap or a very light band, from about −0.97 to −0.52 eV.", "The remaining notes are on the crystal's structure and ground state.", "The magnetic order is undecided, since the lowest states are too close to rank with confidence.", "The Os ions lie on a symmetry axis and, by a rough count from the net moment, may have their d level partly filled. Uniform strains that split it led to no clearly lower state, but no run started from a Jahn–Teller distortion that alternates from ion to ion. So r²SCAN could have missed a gap that needs such a distortion, or an order of the orbitals or charges.", "The ground state's Fermi level lies about 0.5 eV above a gap of about 0.5 eV, with 2 electrons between them for every 15 atoms, and about 0.2 eV below a gap of about 0.5 eV, with 1 hole between them for every 15 atoms.", "Spin–orbit coupling takes the ground state's density of states at the Fermi level from 0.38 to 0.25 per eV per atom."]}, "run_times": {"this_property": ["Our DFT code, r²SCAN single point with density of states, 2 runs (15 atoms, 245 k-points, 1,521-point k-mesh for the density of states, spin-polarised): 70 to 75 s each on 16 vCPUs (Intel Xeon).", "Of these, the runs added for the analysis of the shells (methods run: r²SCAN) used 20 vCPU-minutes.", "Of these, the runs added for the analysis of the Fermi level (methods run: r²SCAN) used 19 vCPU-minutes.", "A calculation may also rest on runs that weren't added for it."]}}